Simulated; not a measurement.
{"property": "nucleation of a metal on a surface: a small cluster, flat against heaped", "metal": "Pt", "atoms": 4, "substrate": "monolayer MoSe₂", "series": ["Pt clusters on monolayer MoSe₂, by the number of atoms", "Clusters of 4 atoms on monolayer MoSe₂, by the metal", "Clusters of 4 Pt atoms, by the substrate"], "slab": "It's one free-standing layer. Its cell has 48 atoms.", "method": "Plane-wave PAW DFT, with a dipole correction, a 2×2 k-mesh and 0.03 eV of Gaussian smearing, from which the energies are extrapolated to none. r²SCAN+rVV10 (cutoff 570 eV) chose the structures. PBEsol (420 eV) and rev-vdW-DF2 (420 eV) relaxed those again wherever they give a value, with no wider search. Each of these has its own lattice constant. HSE06+D3(BJ) (420 eV) gives single points on r²SCAN+rVV10's structures. In the DFT code each final energy had a search for lower electronic states with collinear spins, which doesn't try every magnetic order. There is no spin–orbit, zero-point or thermal term, and no vibrations were calculated. The free atom is in each method's lowest state, which needn't be the real atom's.", "search": "The learned potentials PET-MAD-S v1.6.0 and PET-OMat-S v1.0.0 (with D3) and a third one relaxed 450 random, grown and altered starts, and any that split or came within 4.3 Å of its periodic image was dropped. r²SCAN+rVV10 at 450 eV on a 1×1 k-mesh shifted off Γ began to relax 18 of their low structures, and went on with 3, of which 3 had the full settings. A potential also chose some of the relaxations' steps, but every structure here ends on DFT's own forces (at most 0.06 eV/Å, or 0.08 in the other relaxed methods).", "definitions": "A cluster is heaped if an atom sits on top of others, or stands over 1.2 Å above one and clearly further from the slab, so an upright one counts. Any other is called flat, and can be tilted, puckered or even three-dimensional. Either may be a saddle. One under which a bond of the slab has parted counts apart, as reacted. Reactions, alloying and defects weren't searched for. But for their difference, the energies are of the lower of flat and heaped, and a positive binding is a gain.", "known_errors": "This method missed our own marks against measurements. In r²SCAN+rVV10, dimers' binding on metals had a median error of 47% (0.09 eV; always guessing the measured median gives 34%), too strong in 6 of 14, with the right sign in 10 of 11 changes over 0.1 eV. Lone atoms' binding, nearly all on metals, had a median error of 26% (0.53 eV; always guessing the measured median gives 15%), too strong in 21 of 26, with the right sign in 48 of 62 changes over 0.1 eV. Whether the flat cluster of six is the lower gave the observed wetting in 50 of 59 pairs, and wrongly said 'wets' in 9 and 'does not wet' in 0, while guessing that metals alone are wetted gets 50. No nitride, silica or passivated face was among these. A search of twice the effort from another seed, on 25 random pairs of this sort, ended over 0.1 eV lower for 8 of 129 structures and as much higher for 1 (by at most 1.2 eV, or 11% of that one's binding against free atoms). It found 6 forms that the first hadn't, and missed 3. With a denser mesh (and a metal one layer thicker) or a wider sheet, the binding per atom of 12 clusters of four against free atoms moved by at most 0.09 eV (2%). Heaped less flat moved by at most 0.11 eV (10% of its mean size), but for one case whose new search missed the lowest heap, by 2.0 eV.", "doubts": ["Some of these results are doubtful; see the notes after them."], "energies_eV": {"heaped less flat, for the whole cluster (positive if flat is lower)": {"r²SCAN+rVV10": -1.45, "PBEsol": -1.34, "rev-vdW-DF2": -1.29, "HSE06+D3(BJ)": -1.41}, "binding per atom, against lone adatoms": {"r²SCAN+rVV10": 0.9, "PBEsol": 0.73, "rev-vdW-DF2": 0.86, "HSE06+D3(BJ)": 0.67}, "binding of the last atom, against a lone adatom": {"r²SCAN+rVV10": 1.93, "PBEsol": 1.47, "rev-vdW-DF2": 1.69}, "energy per atom over the bulk metal": {"r²SCAN+rVV10": 2.24, "PBEsol": 2.25, "rev-vdW-DF2": 2.11}, "binding per atom, against free atoms": {"r²SCAN+rVV10": 3.87, "PBEsol": 4.17, "rev-vdW-DF2": 3.8, "HSE06+D3(BJ)": 3.62}, "binding against two clusters, of 2 and 2 atoms": {"r²SCAN+rVV10": 3.13, "PBEsol": 2.76, "rev-vdW-DF2": 2.89, "HSE06+D3(BJ)": 2.51}}, "agreement_on_the_sign": {"heaped less flat, for the whole cluster (positive if flat is lower)": "all 4 methods agree", "binding per atom, against lone adatoms": "all 4 methods agree"}, "structures_in_r²SCAN+rVV10": {"surface_cell_ang": [[13.22, 0.0], [6.61, 11.44]], "flat": {"shape": "planar", "raised_atoms": 0, "distances_between_neighbours_ang": [2.55, 2.56, 2.59, 2.59, 2.65], "each_atom's_nearest_in_the_slab_ang": ["Se 2.36", "Se 2.34", "Se 2.37", "Se 2.33"], "heights_over_the_clean_slab's_highest_atom_but_H_ang": [2.31, 2.27, 2.32, 2.22], "largest_move_of_a_slab_atom_but_H_ang": 0.07, "bader_charge_e": -0.28, "atoms'_Hirshfeld_moments_muB": [0.4, 0.5, 0.4, 0.3], "moment_of_the_cell_muB": 2.0, "highest_filled_and_lowest_empty_level_on_the_mesh_from_the_vacuum_eV": [-5.12, -4.68], "binding_within_the_cluster_lifted_off_and_frozen_eV": 10.62, "binding_of_that_frozen_cluster_to_the_slab_eV": 3.43, "distance_to_its_periodic_image_ang": 9.6, "atoms_from_its_middle_ang": ["Pt -1.32 -0.01 0.03", "Pt 0.00 -2.19 -0.01", "Pt 1.33 -0.01 0.04", "Pt -0.01 2.21 -0.06"], "nearest_slab_atoms_ang": ["Se -0.03 2.97 -2.26", "Se -0.03 -2.86 -2.25", "Se -1.75 0.06 -2.30", "Se 1.69 0.06 -2.30"]}, "heaped": {"shape": "three-dimensional", "raised_atoms": 1, "distances_between_neighbours_ang": [2.54, 2.54, 2.54, 2.63, 2.63, 2.63], "each_atom's_nearest_in_the_slab_ang": ["Se 4.74", "Se 2.32", "Se 2.32", "Se 2.32"], "heights_over_the_clean_slab's_highest_atom_but_H_ang": [4.29, 2.25, 2.25, 2.25], "largest_move_of_a_slab_atom_but_H_ang": 0.05, "bader_charge_e": -0.24, "atoms'_Hirshfeld_moments_muB": [0.2, 0.6, 0.5, 0.5], "moment_of_the_cell_muB": 2.0, "highest_filled_and_lowest_empty_level_on_the_mesh_from_the_vacuum_eV": [-4.49, -4.14], "binding_within_the_cluster_lifted_off_and_frozen_eV": 10.99, "binding_of_that_frozen_cluster_to_the_slab_eV": 4.5, "distance_to_its_periodic_image_ang": 10.6, "atoms_from_its_middle_ang": ["Pt 0.00 0.00 1.53", "Pt -1.31 0.76 -0.51", "Pt 1.31 0.76 -0.51", "Pt 0.00 -1.52 -0.51"], "nearest_slab_atoms_ang": ["Se 0.00 -1.95 -2.79", "Se 1.69 0.98 -2.79", "Se -1.69 0.98 -2.79"]}}, "states_in_HSE06+D3(BJ)": {"flat": {"moment_of_the_cell_muB": 2.0, "highest_filled_and_lowest_empty_level_on_the_mesh_from_the_vacuum_eV": [-5.4, -4.3]}, "heaped": {"moment_of_the_cell_muB": 2.0, "highest_filled_and_lowest_empty_level_on_the_mesh_from_the_vacuum_eV": [-4.96, -3.81]}, "clean slab": {"band_edges_from_the_vacuum_on_a_3x3_mesh_through_Gamma_eV": [-5.72, -3.81]}, "D3's_part_of_heaped_less_flat_which_can_jump_with_coordination_eV": 0.31}, "lone_adatom": {"binding_against_the_free_atom_eV": {"r²SCAN+rVV10": 2.97, "PBEsol": 3.43, "rev-vdW-DF2": 2.94, "HSE06+D3(BJ)": 2.95}, "in_r²SCAN+rVV10": {"each_atom's_nearest_in_the_slab_ang": ["Se 2.39, Se 2.39, Se 2.39"], "heights_over_the_clean_slab's_highest_atom_but_H_ang": [1.21], "largest_move_of_a_slab_atom_but_H_ang": 0.21, "bader_charge_e": -0.13, "atoms'_Hirshfeld_moments_muB": [0.0], "moment_of_the_cell_muB": 0.0, "highest_filled_and_lowest_empty_level_on_the_mesh_from_the_vacuum_eV": [-5.43, -3.89]}}, "free_atom's_unpaired_electrons": {"r²SCAN+rVV10": 2.0, "PBEsol": 2.0, "rev-vdW-DF2": 2.0, "HSE06+D3(BJ)": 2.0}, "bulk_metal_cohesive_energy_eV": {"r²SCAN+rVV10": 6.11, "PBEsol": 6.41, "rev-vdW-DF2": 5.9}, "clean_slab_in_r²SCAN+rVV10": {"band_edges_from_the_vacuum_on_a_3x3_mesh_through_Gamma_eV": [-5.58, -4.01]}, "other_runs": "Those of the lone adatom, the clean slab and the other references are in this pair's record of two atoms, and each smaller cluster's in its own.", "notes_on_the_results": {"doubts": ["The program questioned the state or energy of the free atom in PBEsol (fractionally_occupied_shell) and the free atom in rev-vdW-DF2 (fractionally_occupied_shell)."]}, "run_times": ["relaxations with a learned potential, and not DFT, 5 runs (52 atoms): 1 to 15 s each on one shared H100.", "search for a cluster's structures on the learned potential PET-MAD-S v1.6.0 (52 atoms): 192 s on 8 vCPUs (Intel Xeon).", "search for a cluster's structures on the learned potential PET-OMat-S v1.0.0 (52 atoms): 293 s on 8 vCPUs (AMD EPYC).", "r²SCAN+rVV10 points of a first look at a cluster, in the DFT code, 9 runs (52 atoms): 124 to 611 s each on 8 vCPUs (AMD EPYC, AMD EPYC 9755, Intel Xeon).", "r²SCAN+rVV10 points of a first look at a cluster (first steps chosen on PET-MAD-S v1.6.0, corrected to them), in the DFT code, 3 runs (52 atoms): 102 to 242 s each on 8 vCPUs (AMD EPYC, Intel Xeon).", "r²SCAN+rVV10 points of a first look at a cluster (first steps chosen on PET-OMat-S v1.0.0, corrected to them), in the DFT code, 6 runs (52 atoms): 123 to 429 s each on 8 vCPUs (AMD EPYC, AMD EPYC 9755, Intel Xeon).", "r²SCAN+rVV10 points that relax a cluster (first steps chosen on PET-MAD-S v1.6.0, corrected to them), in the DFT code, 2 runs (52 atoms): 130 to 214 s each on 8 vCPUs (Intel Xeon).", "r²SCAN+rVV10 points that relax a cluster, in the DFT code (52 atoms): 138 s on 8 vCPUs (Intel Xeon).", "r²SCAN+rVV10 points that relax a cluster, with the search for lower states (first steps chosen on PET-MAD-S v1.6.0, corrected to them), in the DFT code, 2 runs (52 atoms): 634 to 1,377 s each on 16 vCPUs (AMD EPYC, Intel Xeon).", "r²SCAN+rVV10 points that relax a cluster, with the search for lower states, in the DFT code (52 atoms): 546 s on 16 vCPUs (AMD EPYC).", "PBEsol points that relax a cluster, with the search for lower states (first steps chosen on PET-MAD-S v1.6.0, corrected to them), in the DFT code (52 atoms): 268 s on 16 vCPUs (AMD EPYC).", "rev-vdW-DF2 points that relax a cluster, with the search for lower states (first steps chosen on PET-MAD-S v1.6.0, corrected to them), in the DFT code (52 atoms): 249 s on 16 vCPUs (AMD EPYC).", "HSE06+D3(BJ) single point of a cluster on its slab, with the search for lower states, in the DFT code, 2 runs (52 atoms): 85 to 115 s each on one H100.", "r²SCAN+rVV10 single points of a cluster lifted off its slab, with the search for lower states, in the DFT code, 2 runs (4 atoms): 303 to 343 s each on 8 vCPUs (AMD EPYC).", "PBEsol points that relax a cluster, with the search for lower states, in the DFT code (52 atoms): 261 s on 16 vCPUs (AMD EPYC).", "rev-vdW-DF2 points that relax a cluster, with the search for lower states, in the DFT code (52 atoms): 470 s on 16 vCPUs (Intel Xeon)."]}